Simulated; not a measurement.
{"material": "amorphous Sb₁₈Si₁₁S₇₁", "family": "chalcogenide glasses", "design": {"Ge": 0, "As": 0, "Sb": 18, "Si": 11, "Ga": 0, "chalcogens": {"S": 100}}, "nominal_atomic_percent": {"Sb": 18, "Si": 11, "S": 71.0}, "method": "One small cell of this glass. Two learned potentials were used, both NEPs fitted to r²SCAN-D3. The second is the first, fitted further with 1,739 structures of Sb with S, Se or Te. The second quenched this cell from the melt, at the density of its own larger glasses. The first's quench, which is also among the runs, only gave the glass's own record its density. r²SCAN-D3 in the DFT code relaxed the atoms without spin, with the volume held, and HSE06 was run on the result. A gap lies between a cell's highest filled and lowest empty levels at Γ. The gap without tail states leaves about four orbitals per hundred atoms out of each band. The formation energy is from the elements' crystals, with no correction. The quench is many orders of magnitude faster than any real melt's, and the glass has no hydrogen or pores, so a deposited film may be denser or lighter. This composition may crystallise or unmix when it is really melted. The potentials' structures are approximate, which can leave the gaps a little too narrow, and the second's haven't been compared with measurements. No glass with Sb and without Ge was compared with measurements.", "check_against_measurements": "None of these values has been checked against measurements.", "atoms_in_the_cell": {"S": 55, "Sb": 14, "Si": 8}, "shows_crystalline_order": false, "formation_energy_ev_per_atom": -0.29, "r2scan_gap_ev": null, "r2scan_gap_without_tail_states_ev": 2.262, "hse06_gap_ev": null, "hse06_gap_without_tail_states_ev": 2.883, "relaxation": {"converged": true, "largest_force_left_ev_per_angstrom": 0.048}, "structure_from_the_learned_potential": {"cubic_cell_side_angstrom": 12.988, "positions_angstrom": {"S": [[1.85, 12.976, 4.353], [1.748, 1.788, 12.151], [5.956, 4.593, 7.892], [10.935, 10.679, 10.408], [8.428, 12.957, 11.396], [5.525, 11.136, 11.401], [3.244, 6.461, 1.681], [11.693, 10.713, 7.129], [10.343, 0.784, 8.624], [8.605, 6.748, 11.438], [3.034, 10.694, 7.678], [2.981, 7.507, 5.11], [3.307, 9.22, 9.097], [0.119, 2.933, 9.23], [9.476, 8.073, 12.668], [8.059, 1.139, 2.086], [6.406, 8.07, 9.36], [2.919, 0.094, 12.191], [3.394, 4.036, 10.055], [6.853, 3.838, 6.25], [0.806, 12.586, 9.553], [1.457, 1.072, 2.628], [10.474, 11.388, 1.671], [0.83, 6.307, 9.333], [9.867, 5.184, 11.081], [1.195, 9.935, 11.612], [9.44, 8.559, 3.931], [3.83, 10.321, 1.19], [6.624, 9.138, 6.0], [10.585, 5.342, 4.797], [3.52, 11.892, 3.96], [11.604, 0.863, 11.852], [11.386, 1.892, 4.604], [8.146, 11.059, 8.341], [4.603, 7.828, 8.384], [7.092, 10.935, 1.637], [0.017, 7.513, 3.012], [6.822, 1.368, 8.43], [4.238, 4.352, 4.081], [6.529, 7.13, 5.457], [5.975, 7.328, 3.481], [4.613, 3.065, 0.763], [9.607, 8.218, 8.033], [7.81, 4.846, 1.279], [0.63, 4.678, 12.231], [4.774, 11.743, 7.559], [4.565, 9.621, 12.393], [12.091, 3.825, 1.986], [6.971, 3.146, 11.367], [0.842, 4.332, 5.031], [6.911, 1.749, 6.461], [5.148, 0.169, 3.849], [3.365, 2.018, 6.956], [1.603, 8.105, 12.438], [8.907, 11.925, 4.563]], "Sb": [[12.694, 6.84, 11.469], [7.891, 10.646, 12.017], [5.88, 0.166, 1.465], [2.791, 4.067, 2.072], [1.654, 11.401, 0.559], [3.469, 4.391, 7.601], [10.835, 10.554, 4.002], [4.385, 0.872, 8.849], [12.466, 0.111, 7.537], [5.894, 4.888, 12.703], [9.013, 3.394, 12.691], [11.947, 1.372, 2.273], [10.659, 6.788, 2.748], [0.55, 6.772, 5.274]], "Si": [[0.309, 1.351, 10.638], [10.361, 12.757, 10.492], [4.055, 6.415, 3.646], [8.669, 12.149, 2.497], [1.309, 4.424, 10.229], [7.642, 9.041, 7.877], [11.947, 3.877, 4.13], [10.13, 10.236, 8.49]]}}, "structure_relaxed_by_dft": {"cubic_cell_side_angstrom": 12.988, "positions_angstrom": {"S": [[1.919, 12.443, 4.768], [1.56, 1.605, 12.555], [6.002, 3.968, 8.696], [10.79, 10.557, 10.367], [8.287, 12.815, 11.413], [5.754, 10.676, 11.314], [2.826, 6.141, 1.851], [11.801, 10.872, 7.052], [10.228, 0.681, 8.755], [9.228, 7.431, 12.089], [3.26, 10.535, 7.445], [2.622, 7.856, 5.012], [3.687, 9.077, 8.841], [12.72, 2.861, 9.642], [11.009, 8.051, 12.972], [7.872, 1.317, 2.299], [6.687, 7.638, 8.788], [2.92, 0.064, 12.37], [3.143, 3.79, 10.315], [7.195, 4.266, 7.057], [0.948, 12.647, 9.638], [1.259, 1.395, 4.56], [10.304, 11.701, 1.385], [0.793, 5.941, 8.793], [9.475, 5.617, 11.205], [1.64, 9.968, 11.09], [9.198, 8.547, 3.051], [3.896, 9.938, 0.961], [7.031, 9.069, 5.571], [10.485, 5.78, 4.843], [3.175, 11.978, 3.236], [11.524, 0.57, 12.029], [10.919, 2.37, 5.511], [8.192, 10.961, 7.987], [4.801, 7.609, 7.924], [6.946, 11.124, 1.645], [12.865, 7.68, 2.791], [7.167, 1.01, 6.842], [4.199, 4.678, 4.547], [6.666, 7.098, 4.906], [5.62, 7.523, 3.189], [4.573, 3.048, 1.171], [9.873, 8.197, 7.859], [7.735, 5.091, 1.505], [0.351, 5.129, 12.079], [4.928, 11.624, 6.963], [4.778, 9.146, 12.286], [11.849, 3.36, 2.496], [7.001, 2.976, 11.855], [0.698, 4.648, 5.107], [6.746, 2.691, 5.798], [4.838, 0.233, 3.506], [3.46, 1.868, 7.105], [1.653, 8.031, 11.833], [9.053, 11.855, 4.462]], "Sb": [[12.618, 7.114, 10.807], [7.981, 10.564, 12.381], [5.741, 0.602, 1.205], [2.74, 3.862, 2.747], [1.732, 11.039, 0.279], [3.647, 4.181, 7.9], [10.759, 10.342, 3.464], [5.168, 0.68, 8.367], [12.441, 0.227, 7.732], [5.805, 4.815, 12.966], [9.069, 3.757, 12.95], [11.946, 1.178, 3.622], [10.662, 6.747, 2.255], [0.196, 7.08, 5.169]], "Si": [[0.231, 1.198, 10.884], [10.252, 12.627, 10.596], [3.737, 6.611, 3.733], [8.559, 12.3, 2.46], [1.12, 4.435, 10.205], [7.856, 8.897, 7.511], [11.673, 4.116, 4.526], [10.195, 10.267, 8.312]]}}, "notes_on_the_results": {"why_null": "Values of r2scan_gap_ev and hse06_gap_ev that aren't known to be sound are left out."}, "run_times": ["the first learned potential's quench at 0.5 K/ps in LAMMPS, 4 melts to a run, 4 runs (400 atoms): 5,468 to 6,046 s each on 4 vCPUs (AMD EPYC).", "the second learned potential's quench at 0.5 K/ps in LAMMPS, 16 melts to a run: 6,981 s on 16 vCPUs (AMD EPYC).", "the second learned potential's quench of small cells in LAMMPS, 6 cells to a run: 140 s on 8 vCPUs (AMD EPYC).", "r²SCAN-D3 relaxation of the atoms in the DFT code, 6 cells to a run: 800 s on 16 vCPUs (Intel Xeon).", "HSE06 single point, 6 cells to a run: 104 s on 16 vCPUs (Intel Xeon).", "r²SCAN-D3 single point, 6 cells to a run: 271 s on 16 vCPUs (Intel Xeon)."]}